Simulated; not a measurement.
{"formula": "ZrV2Mo", "space_group": "Immm", "property": "orbital make-up of the electronic states", "method": {"name": "r²SCAN, with Löwdin's projections of the states", "program": "our DFT code", "known_error": "In our tests on 61 crystals, our DFT code and VASP agreed within 0.05 eV on a centre and 1 point on a share nine times in ten, but another choice of orbitals often changes a share by 10 to 60% of itself, and typically moves a centre by 0.1 eV, or by 0.3 for an early metal's d and 0.7 for a metal's p."}, "notes": ["Our DFT code projects the states on free atoms' orbitals, made orthogonal by Löwdin's method, and our own script averages over energy, so counts and shares are approximate.", "A shell's centre is the mean energy of the middle 80% of its filled states, over all its element's atoms, and its marks are the means around their 10% and 90% points. Its count includes its share of the bonds, so a formally empty shell has one too.", "Energies are from the Fermi level, and states are counted down to −17 eV. A shell may have gaps between its marks, so its centre is a mean and needn't be a level. Weight in a distant band can pull a mark far out, and the centre too.", "Densities of states are of both spins, and are converged to about 5%, except beside narrow peaks and in dips. Those at the Fermi level are averaged over about 0.1 eV, so beside a steep edge they take in its tail.", "The rest of the states lies in shells that aren't named, such as most elements' outer s, or in no orbital, as between the atoms. Most metals' empty p shells aren't projected on, so their neighbours' counts and shares take in part of that weight.", "The remaining notes are on the crystal's structure and ground state.", "r²SCAN can give a metal moments that are too large, or that the real one lacks, and can choose the wrong order."], "values": {"filled_shells": {"Zr 4d": {"electrons_per_atom": 3.2, "centre_eV": -1.85, "lower_mark_eV": -3.4, "upper_mark_eV": -0.4}, "V 3d": {"electrons_per_atom": 3.8, "centre_eV": -1.33, "lower_mark_eV": -2.8, "upper_mark_eV": -0.3}, "Mo 4d": {"electrons_per_atom": 5.5, "centre_eV": -1.88, "lower_mark_eV": -3.3, "upper_mark_eV": -0.6}}, "states_at_the_fermi_level_per_eV_per_atom": 1.04, "mean_states_per_eV_per_atom_in_ranges_from_the_fermi_level": {"−1.5 to 0 eV": 1.49, "−0.3 to 0 eV": 1.19, "0 to 0.3 eV": 0.96, "0 to 1.5 eV": 0.75}, "shares_at_the_fermi_level_percent": {"V 3d": 60, "Zr 4d": 14, "Mo 4d": 12, "the rest": 14}, "states_at_the_fermi_level_per_eV_per_atom_of_its_element": {"Zr 4d": 0.56, "V 3d": 1.25, "Mo 4d": 0.52}}, "structure": {"cell": {"a": 3.217, "b": 4.672, "c": 8.894}, "sites": [["Zr", "2a", 0, 0, 0], ["V", "4j", 0.5, 0, 0.272], ["Mo", "2c", 0.5, 0.5, 0]], "relaxed_in": "r²SCAN", "starting_structure": "a guess, made by putting other elements into a structure that a learned potential had relaxed, and scaling its cell"}, "ground_state": {"method": "r²SCAN", "program": "our DFT code", "energy_above_hull_meV_per_atom": 171, "magnetic_order": "antiferromagnetic"}, "notes_on_the_results": {"notes": ["Within 1.5 eV of the Fermi level the density of states, per eV and atom and averaged over about 0.1 eV, is highest (1.81) at −1.20 eV. It stays above half of that from −1.88 to +0.23 eV, which reaches beyond those 1.5 eV. Within 1.5 eV of the Fermi level it is lowest (0.55) at +1.20 eV."]}, "run_times": {"this_property": ["Our DFT code, r²SCAN single point with density of states (8 atoms, 352 k-points, 2,240-point k-mesh for the density of states, spin-polarised): 39 s on 16 vCPUs (AMD EPYC)."]}}